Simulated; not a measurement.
{"property": "segregation of a dopant, solute or vacancy to a planar fault", "host": "RuAl", "host_structure": "B2", "fault": "top of the slip by [0 0 1] on (1 1 0)", "guest": "Cr on a site of Al", "series": ["Guests on sites of Al at the top of the slip by [0 0 1] on (1 1 0) in B2 RuAl"], "definition": "A segregation energy is that of the cell with the guest at a site, less that with it at the reference, 9.5 Å from the fault's middle. A negative one means that the fault binds the guest. The crystal has slipped by 0.50 of the vector, where its energy is highest, so a negative one lowers the barrier to slip.", "method": "r²SCAN, with plane waves and PAW, in a fixed periodic cell of 120 sites, in which the faults lie 21 Å apart and the guest 8.4 Å from its images. The learned potential PET-MAD, which knows no charge, relaxed 15 starts, with the guest or its neighbours pushed off each site. r²SCAN relaxed every atom, from each ideal site, keeping each start's symmetry, with each atomic plane's centre held sideways. The plane waves faded out smoothly about a cutoff of 480 eV, with Gaussian smearing of 0.2 eV, and energies are taken to zero width. It was relaxed on 3×3×1 k-points, and its energy is on 9×8×3. The DFT code's search for lower electronic states ran on each final structure, on the coarser mesh, and included magnetic ones. PBEsol and RPBE repeated the main sites as single points on r²SCAN's structures, at 390 and 390 eV. The structures were scaled by 0.998 for PBEsol and 1.013 for RPBE, which brings the pure host to that functional's own volume. There is no spin–orbit coupling, and no vibration or temperature. Neighbours are listed out to 3.15 Å, or to 1.22 times the nearest one's distance if that is more. The ideal sites, and any forms of the potential's, were relaxed both from a moment of 3.5 μB on the guest and from none.", "known_errors": "These segregation energies haven't been checked against measurements. Wider or longer cells, or denser k-meshes, moved the energies of ten substitutional solutes in nonmagnetic elemental metals by 0.005 eV (5%) on average, and at most by 0.02. Larger cells weren't tried in compounds. A search with three times the starts and no symmetry changed one of 13 cases drawn at random, none of them an interstitial, by over 0.01 eV. That was Ni in TiN, by 0.06, which can leave its site in several directions. A metal's expansion is an estimate, corrected by the finer mesh's stress and a guessed stiffness, and can differ by 0.05 Å from its relaxed structure's.", "doubts": ["Some of these results are doubtful; see the notes after them."], "segregation_energy_on_the_site_nearest_the_fault's_middle_eV": {"r2SCAN": 0.49, "PBEsol": 0.174, "RPBE": 0.206}, "agreement": "The methods agree on the sign. They span 0.316, or 109% of their mean size.", "lowest_site_near_the_fault": {"height_ang": -5.3, "segregation_energy_eV": {"r2SCAN": 0.018, "PBEsol": -0.004, "RPBE": 0.001}}, "sites": [{"height_ang": -1.22, "segregation_energy_eV": {"r2SCAN": 0.49, "PBEsol": 0.174, "RPBE": 0.206}, "r2SCAN": {"without_the_guest": {"neighbours_ang": "1 Ru at 2.441, 2 Ru at 2.470, 4 Ru at 2.602, 2 Al at 2.848, 2 Al at 2.983", "bader_charge_e": 1.98, "moment_muB": -0.01}, "neighbours_ang": "2 Ru at 2.321, 1 Ru at 2.348, 2 Ru at 2.523, 2 Ru at 2.528, 2 Al at 2.798, 1 Al at 3.005, 1 Al at 3.014", "move_off_the_site_ang": 0.17, "bader_charge_e": 0.75, "moment_muB": -0.19, "segregation_on_the_coarser_mesh_eV": 0.51}}, {"height_ang": -3.13, "segregation_energy_eV": {"r2SCAN": 0.108, "PBEsol": 0.285, "RPBE": 0.194}, "r2SCAN": {"without_the_guest": {"neighbours_ang": "4 Ru at 2.584, 2 Ru at 2.595, 2 Ru at 2.675, 2 Al at 2.848, 2 Al at 2.983, 2 Al at 3.021", "bader_charge_e": 2.11, "moment_muB": -0.0}, "neighbours_ang": "6 Ru at 2.585, 2 Ru at 2.700, 2 Al at 2.831, 1 Al at 2.967, 1 Al at 2.974, 2 Al at 3.003", "move_off_the_site_ang": 0.02, "bader_charge_e": 0.92, "moment_muB": 2.34, "segregation_on_the_coarser_mesh_eV": 0.108}}, {"height_ang": -5.3, "segregation_energy_eV": {"r2SCAN": 0.018, "PBEsol": -0.004, "RPBE": 0.001}, "r2SCAN": {"without_the_guest": {"neighbours_ang": "4 Ru at 2.580, 4 Ru at 2.584, 2 Al at 2.957, 2 Al at 2.983, 2 Al at 3.021", "bader_charge_e": 2.12, "moment_muB": 0.0}, "neighbours_ang": "2 Ru at 2.486, 2 Ru at 2.543, 2 Ru at 2.549, 2 Ru at 2.615, 2 Al at 2.932, 1 Al at 2.988, 1 Al at 2.997, 2 Al at 3.080", "move_off_the_site_ang": 0.07, "bader_charge_e": 0.88, "moment_muB": -0.02, "segregation_on_the_coarser_mesh_eV": -0.023}}, {"height_ang": -7.37, "segregation_energy_eV": {"r2SCAN": -0.039}, "r2SCAN": {"without_the_guest": {"neighbours_ang": "6 Ru at 2.585, 2 Ru at 2.592, 2 Al at 2.957, 2 Al at 2.983, 2 Al at 3.002", "bader_charge_e": 2.11, "moment_muB": 0.0}, "neighbours_ang": "2 Ru at 2.527, 4 Ru at 2.547, 1 Ru at 2.571, 1 Ru at 2.576, 2 Al at 2.965, 1 Al at 2.992, 1 Al at 2.997, 2 Al at 3.028", "move_off_the_site_ang": 0.02, "bader_charge_e": 0.88, "moment_muB": 0.0, "segregation_on_the_coarser_mesh_eV": -0.083}}, {"height_ang": -9.51, "role": "the reference", "stands_at_eV": 0.0, "r2SCAN": {"without_the_guest": {"neighbours_ang": "8 Ru at 2.582, 2 Al at 2.969, 2 Al at 2.983, 2 Al at 3.002", "bader_charge_e": 2.12, "moment_muB": -0.0}, "neighbours_ang": "2 Ru at 2.539, 6 Ru at 2.546, 3 Al at 2.990, 1 Al at 2.995, 2 Al at 3.012", "move_off_the_site_ang": 0.0, "bader_charge_e": 0.88, "moment_muB": 0.01}}], "clean_fault_r2SCAN": {"energy_mJ_per_m2": 1130, "expansion_along_the_normal_ang": 0.31, "volume_for_each_site_ang3": 13.47}, "perfect_crystal_r2SCAN": {"space_group": "Pm-3m (221)", "unstrained_cell_to_which_the_indices_refer": {"a_ang": 2.983, "b_ang": 2.983, "c_ang": 2.983, "alpha": 90.0, "beta": 90.0, "gamma": 90.0}, "bulk_modulus_at_fixed_shape_and_sites_GPa": 220}, "structures_r2SCAN": {"about": "The atoms are those nearest the guest, in Å from it, with z along the fault's normal.", "cell_ang": [[0.0, 8.438, 0.0], [-8.95, 0.0, 0.0], [-1.492, 0.0, 21.407]], "at_a_height_of_-1.22_ang": ["Cr 0.000 0.000 0.000", "Ru -1.481 0.000 -1.785", "Ru 1.488 0.000 -1.782", "Ru 0.001 0.000 2.348", "Ru -1.414 2.037 0.464", "Ru -1.414 -2.037 0.464", "Ru 1.426 2.035 0.465", "Ru 1.426 -2.035 0.465", "Al 0.005 2.156 -1.784", "Al 0.005 -2.156 -1.784", "Al -2.998 0.000 0.195", "Al 3.007 0.000 0.193", "Al -1.506 2.134 2.912", "Al -1.506 -2.134 2.912", "Al 1.516 2.134 2.912", "Al 1.516 -2.134 2.912", "Al 0.005 0.000 -3.939", "Ru -2.957 0.000 2.631", "Ru 2.965 0.000 2.628", "Al -2.997 2.121 -1.729", "Al -2.997 -2.121 -1.729", "Al 3.005 2.120 -1.731", "Al 3.005 -2.120 -1.731", "Al 0.005 4.219 0.183", "Ru -1.497 2.094 -3.848", "Ru -1.497 -2.094 -3.848", "Ru 1.507 2.094 -3.851", "Ru 1.507 -2.094 -3.851"], "at_the_reference": ["Cr 0.000 0.000 0.000", "Ru 1.472 0.000 2.068", "Ru -1.476 0.000 2.067", "Ru -1.470 0.000 -2.078", "Ru 1.471 2.078 0.010", "Ru 1.471 -2.078 0.010", "Ru -1.473 2.078 0.012", "Ru -1.473 -2.078 0.012", "Ru 1.470 0.000 -2.081", "Al -0.001 2.125 -2.101", "Al -0.001 -2.125 -2.101", "Al 2.992 0.000 -0.009", "Al -2.995 0.000 -0.010", "Al -0.001 2.123 2.138", "Al -0.001 -2.123 2.138", "Al -0.001 0.000 4.199", "Al 2.984 2.109 -2.091", "Al 2.984 -2.109 -2.091", "Al -2.985 2.108 -2.091", "Al -2.985 -2.108 -2.091", "Al -0.001 4.219 -0.009", "Al 2.983 2.109 2.128", "Al 2.983 -2.109 2.128", "Al -0.002 0.000 -4.229", "Al -2.986 2.110 2.128", "Al -2.986 -2.110 2.128"]}, "notes_on_the_results": {"doubts": ["The two farthest sites differ by 0.039 eV, or 8% of the largest energy near the fault, so the reference is that uncertain.", "The guest's moment differs by over 1 μB between sites, so their energies are of unlike magnetic states.", "In PBEsol the largest moments at the main sites are 0, 0, 1.2 and 0 μB, unlike r²SCAN's, so its energies are of another magnetic state.", "r²SCAN gave the host's atoms moments of up to 0.39 μB, though it isn't a magnet, and magnetised the fault even without a guest. It tends to overstate metals' magnetism.", "This is the straight path's top. Without a guest, a path that relaxes sideways is 9% lower in r²SCAN."]}, "run_times": ["r²SCAN relaxation of the perfect crystal, in the DFT code (2 atoms): 15 s on 8 vCPUs (AMD EPYC).", "r²SCAN single points of the perfect crystal, in the DFT code (20 atoms): 61 s on 8 vCPUs (AMD EPYC).", "r²SCAN relaxations and single points along a slip, in the DFT code (20 atoms): 681 s on 16 vCPUs (AMD EPYC).", "a search of a guest's sites and forms on the learned potential PET-MAD (120 atoms): 31 s on 16 vCPUs (Intel Xeon).", "r²SCAN runs of the wide cell without a guest, in the DFT code, 2 runs (120 atoms): 110 to 501 s each on 16 vCPUs (AMD EPYC, Intel Xeon).", "r²SCAN relaxation and single point of a guest at one site, in the DFT code, 4 runs (120 atoms): 67 to 202 s each on one H100.", "r²SCAN relaxation and single point of a guest at one site, in the DFT code, 6 runs (120 atoms): 2,002 to 5,168 s each on 32 vCPUs (AMD EPYC, AMD EPYC 9755, Intel Xeon 6975P-C).", "PBEsol search for the perfect crystal's volume, in the DFT code (2 atoms): 6 s on 8 vCPUs (AMD EPYC).", "PBEsol single points on r²SCAN's structures, in the DFT code, 4 runs (120 atoms): 30 to 31 s each on one H100.", "RPBE search for the perfect crystal's volume, in the DFT code (2 atoms): 9 s on 8 vCPUs (AMD EPYC).", "RPBE single points on r²SCAN's structures, in the DFT code, 4 runs (120 atoms): 32 to 36 s each on one H100."]}